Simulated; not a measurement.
{"formula": "Ba2OAtF", "space_group": "C2/m", "property": "band gap", "method": {"name": "HSE06, without phonons or spin–orbit coupling, but for the values that name the coupling", "program": "dft", "known_error": "We have no test against measurement on compounds of Po or At, and in our tests on 56 of Tl, Pb or Bi, HSE06 without spin–orbit coupling missed the measured gap by 0.5 eV on average, and was usually too wide."}, "notes": ["The change that spin–orbit coupling makes to the gap is from HSE06 made self-consistent with it.", "In our tests on 16 gaps under 4 eV, HSE06 with the coupling was 0.2 eV narrower than measured on average, and it can be 1 eV narrower in an ionic crystal.", "Coordinates of k are in the reciprocal axes of the conventional cell.", "The remaining notes are on the crystal's structure and ground state.", "Nearly all the compounds of At from which the hull is built are copies of like elements' compounds, so a missing competing phase is likelier than usual.", "Spin–orbit coupling, left out unless a result names it, is strong in At. In our r²SCAN tests it raised four astatides' formation energies by 0.2 eV per At atom, lowered KAtF₄'s by as much, and narrowed the astatides' gaps by up to 0.9 eV."], "values": {"band_gap_eV": 4.04, "gap_type": "indirect", "valence_top_at": "zone-boundary point k = (0, 0, 0.5)", "conduction_bottom_at": "Γ", "least_direct_gap_eV": 4.15, "least_direct_gap_at": "Γ", "band_gap_with_spin_orbit_eV": 3.44, "gap_type_with_spin_orbit": "indirect, but nearly direct", "least_direct_gap_with_spin_orbit_eV": 3.45}, "structure": {"cell": {"a": 14.23, "b": 4.373, "c": 10.707, "beta": 119.28}, "sites": [["Ba", "4i", 0.034, 0, 0.2975], ["Ba", "4i", 0.35, 0, 0.9425], ["O", "4i", 0.468, 0, 0.8259], ["At", "4i", 0.3289, 0, 0.3671], ["F", "4i", 0.155, 0, 0.9326]], "relaxed_in": "r²SCAN+rVV10", "starting_structure": "a guess, made by putting other elements into another crystal's structure, with its cell estimated from like compounds, by learned potentials and a fit to DFT's volumes"}, "ground_state": {"method": "r²SCAN+rVV10", "program": "dft", "energy_above_hull_meV_per_atom": 0, "band_gap_eV": 3.32, "band_gap_with_spin_orbit_eV": 2.99, "magnetic_order": "none"}, "run_times": {"this_property": ["HSE06 single point with band energies, 2 runs (10 atoms, 24 k-points): 26 s (bands at 1 k-point) and 32 s (bands at 5 k-points) on 16 vCPUs (Intel Xeon).", "HSE06+SOC single point with band energies (10 atoms, 24 k-points, bands at 1 k-point): 6.2 min on 16 vCPUs (AMD EPYC).", "Together these used 1.9 vCPU-hours."]}}